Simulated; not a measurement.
{"series": "Cu clusters on bare monoclinic HfO₂(-111)", "what_changes": "the number of atoms", "about": "These values are gathered from the members' own records, and the series may have further members that aren't given here. A pair of members is compared in the methods that have both. The methods disagree on it if two put it in opposite orders, each by more than any stated margin, and it's otherwise too close to tell if one is within that margin. Signs are counted likewise. A percentage is null where the mean size is within the margin. Agreement between methods doesn't show that they're right.", "quantities": [{"quantity": "binding of the last atom, against a lone adatom, in eV", "methods_and_checks": ["Slab DFT in our DFT code, on the lowest flat and heaped clusters that a search with learned potentials and DFT found. Each semilocal method relaxed those, and any hybrid's or VASP's values are single points. A positive binding is a gain. One that breaks or much stretches a bond of the slab counts as reacted, and is used only where no other was found, or where most clusters react. A cluster is heaped if an atom sits on top of others, or stands over 1.2 Å above one and clearly further from the slab, so an upright one counts. Any other is called flat, and can be tilted, puckered or even three-dimensional. Either may be a saddle. This method missed our own marks against measurements. In r²SCAN+rVV10, dimers' binding on metals had a median error of 47% (0.09 eV; always guessing the measured median gives 34%), too strong in 6 of 14, with the right sign in 10 of 11 changes over 0.1 eV. Lone atoms' binding, nearly all on metals, had a median error of 26% (0.53 eV; always guessing the measured median gives 15%), too strong in 21 of 26, with the right sign in 48 of 62 changes over 0.1 eV. Whether the flat cluster of six is the lower gave the observed wetting in 50 of 59 pairs, and wrongly said 'wets' in 9 and 'does not wet' in 0, while guessing that metals alone are wetted gets 50. No nitride, silica or passivated face was among these. The search can miss a form's lowest cluster, and the slab, its mesh or a sheet's cell can be too small. A search of twice the effort from another seed, on 25 random pairs whose surface mostly stays intact, ended over 0.1 eV lower for 8 of 129 structures and as much higher for 1 (by at most 1.2 eV, or 11% of that one's binding against free atoms). It found 6 forms that the first hadn't, and missed 3. With a denser mesh (and a metal one layer thicker) or a wider sheet, the binding per atom of 12 clusters of four against free atoms moved by at most 0.09 eV (2%). Heaped less flat moved by at most 0.11 eV (10% of its mean size), but for one case whose new search missed the lowest heap, by 2.0 eV."], "members": [{"member": "2 atoms", "r²SCAN+rVV10": 1.65, "PBEsol": 1.92, "rev-vdW-DF2": 1.79, "HSE06+D3(BJ)": 1.58}, {"member": "3 atoms", "r²SCAN+rVV10": 0.85, "PBEsol": 0.97, "rev-vdW-DF2": 0.79}, {"member": "4 atoms", "r²SCAN+rVV10": 1.69, "PBEsol": 1.81, "rev-vdW-DF2": 1.69}, {"member": "5 atoms", "r²SCAN+rVV10": 1.51, "PBEsol": 1.66, "rev-vdW-DF2": 1.3}, {"member": "6 atoms", "r²SCAN+rVV10": 1.83, "PBEsol": 2.01, "rev-vdW-DF2": 1.88}], "agreement": {"margin": 0.05, "all methods": {"on_each_member's_sign": {"agree": 5, "disagree": 0}, "on_each_pair's_order": {"agree": 9, "disagree": 0, "too_close_to_tell": 1}}, "PBEsol against r²SCAN+rVV10": {"on_each_member's_sign": {"agree": 5, "disagree": 0}, "on_each_pair's_order": {"agree": 9, "disagree": 0, "too_close_to_tell": 1}, "mean_difference": 0.168, "mean_absolute_difference_as_percent_of_the_mean_size": 11.2, "mean_absolute_difference_in_changes_between_members_as_percent_of_their_mean_size": 16.8}, "rev-vdW-DF2 against r²SCAN+rVV10": {"on_each_member's_sign": {"agree": 5, "disagree": 0}, "on_each_pair's_order": {"agree": 9, "disagree": 0, "too_close_to_tell": 1}, "mean_difference": -0.016, "mean_absolute_difference_as_percent_of_the_mean_size": 6.1, "mean_absolute_difference_in_changes_between_members_as_percent_of_their_mean_size": 37.9}}}, {"quantity": "energy per atom over the bulk metal, in eV", "methods_and_checks": ["Slab DFT in our DFT code, on the lowest flat and heaped clusters that a search with learned potentials and DFT found. Each semilocal method relaxed those, and any hybrid's or VASP's values are single points. A positive binding is a gain. One that breaks or much stretches a bond of the slab counts as reacted, and is used only where no other was found, or where most clusters react. A cluster is heaped if an atom sits on top of others, or stands over 1.2 Å above one and clearly further from the slab, so an upright one counts. Any other is called flat, and can be tilted, puckered or even three-dimensional. Either may be a saddle. This method missed our own marks against measurements. In r²SCAN+rVV10, dimers' binding on metals had a median error of 47% (0.09 eV; always guessing the measured median gives 34%), too strong in 6 of 14, with the right sign in 10 of 11 changes over 0.1 eV. Lone atoms' binding, nearly all on metals, had a median error of 26% (0.53 eV; always guessing the measured median gives 15%), too strong in 21 of 26, with the right sign in 48 of 62 changes over 0.1 eV. Whether the flat cluster of six is the lower gave the observed wetting in 50 of 59 pairs, and wrongly said 'wets' in 9 and 'does not wet' in 0, while guessing that metals alone are wetted gets 50. No nitride, silica or passivated face was among these. The search can miss a form's lowest cluster, and the slab, its mesh or a sheet's cell can be too small. A search of twice the effort from another seed, on 25 random pairs whose surface mostly stays intact, ended over 0.1 eV lower for 8 of 129 structures and as much higher for 1 (by at most 1.2 eV, or 11% of that one's binding against free atoms). It found 6 forms that the first hadn't, and missed 3. With a denser mesh (and a metal one layer thicker) or a wider sheet, the binding per atom of 12 clusters of four against free atoms moved by at most 0.09 eV (2%). Heaped less flat moved by at most 0.11 eV (10% of its mean size), but for one case whose new search missed the lowest heap, by 2.0 eV."], "members": [{"member": "2 atoms", "r²SCAN+rVV10": 1.64, "PBEsol": 1.65, "rev-vdW-DF2": 1.44}, {"member": "3 atoms", "r²SCAN+rVV10": 1.63, "PBEsol": 1.64, "rev-vdW-DF2": 1.47}, {"member": "4 atoms", "r²SCAN+rVV10": 1.42, "PBEsol": 1.43, "rev-vdW-DF2": 1.27}, {"member": "5 atoms", "r²SCAN+rVV10": 1.33, "PBEsol": 1.34, "rev-vdW-DF2": 1.22}, {"member": "6 atoms", "r²SCAN+rVV10": 1.21, "PBEsol": 1.21, "rev-vdW-DF2": 1.09}], "agreement": {"margin": 0.04, "all methods": {"on_each_member's_sign": {"agree": 5, "disagree": 0}, "on_each_pair's_order": {"agree": 9, "disagree": 0, "too_close_to_tell": 1}}, "PBEsol against r²SCAN+rVV10": {"on_each_member's_sign": {"agree": 5, "disagree": 0}, "on_each_pair's_order": {"agree": 9, "disagree": 0, "too_close_to_tell": 1}, "mean_difference": 0.008, "mean_absolute_difference_as_percent_of_the_mean_size": 0.6, "mean_absolute_difference_in_changes_between_members_as_percent_of_their_mean_size": 1.7}, "rev-vdW-DF2 against r²SCAN+rVV10": {"on_each_member's_sign": {"agree": 5, "disagree": 0}, "on_each_pair's_order": {"agree": 9, "disagree": 0, "too_close_to_tell": 1}, "mean_difference": -0.148, "mean_absolute_difference_as_percent_of_the_mean_size": 10.2, "mean_absolute_difference_in_changes_between_members_as_percent_of_their_mean_size": 19.0}}}, {"quantity": "heaped less flat, for the whole cluster (positive if flat is lower), in eV", "methods_and_checks": ["Slab DFT in our DFT code, on the lowest flat and heaped clusters that a search with learned potentials and DFT found. Each semilocal method relaxed those, and any hybrid's or VASP's values are single points. A positive binding is a gain. One that breaks or much stretches a bond of the slab counts as reacted, and is used only where no other was found, or where most clusters react. A cluster is heaped if an atom sits on top of others, or stands over 1.2 Å above one and clearly further from the slab, so an upright one counts. Any other is called flat, and can be tilted, puckered or even three-dimensional. Either may be a saddle. This method missed our own marks against measurements. In r²SCAN+rVV10, dimers' binding on metals had a median error of 47% (0.09 eV; always guessing the measured median gives 34%), too strong in 6 of 14, with the right sign in 10 of 11 changes over 0.1 eV. Lone atoms' binding, nearly all on metals, had a median error of 26% (0.53 eV; always guessing the measured median gives 15%), too strong in 21 of 26, with the right sign in 48 of 62 changes over 0.1 eV. Whether the flat cluster of six is the lower gave the observed wetting in 50 of 59 pairs, and wrongly said 'wets' in 9 and 'does not wet' in 0, while guessing that metals alone are wetted gets 50. No nitride, silica or passivated face was among these. The search can miss a form's lowest cluster, and the slab, its mesh or a sheet's cell can be too small. A search of twice the effort from another seed, on 25 random pairs whose surface mostly stays intact, ended over 0.1 eV lower for 8 of 129 structures and as much higher for 1 (by at most 1.2 eV, or 11% of that one's binding against free atoms). It found 6 forms that the first hadn't, and missed 3. With a denser mesh (and a metal one layer thicker) or a wider sheet, the binding per atom of 12 clusters of four against free atoms moved by at most 0.09 eV (2%). Heaped less flat moved by at most 0.11 eV (10% of its mean size), but for one case whose new search missed the lowest heap, by 2.0 eV."], "members": [{"member": "3 atoms", "r²SCAN+rVV10": 0.45, "PBEsol": 0.38, "rev-vdW-DF2": 0.28}, {"member": "4 atoms", "r²SCAN+rVV10": 0.3, "PBEsol": 0.29, "rev-vdW-DF2": 0.11, "HSE06+D3(BJ)": 0.2}, {"member": "5 atoms", "r²SCAN+rVV10": 0.59, "PBEsol": 0.56, "rev-vdW-DF2": 0.41}, {"member": "6 atoms", "r²SCAN+rVV10": 0.48, "PBEsol": 0.45, "rev-vdW-DF2": 0.35, "HSE06+D3(BJ)": 0.36}], "agreement": {"margin": 0.05, "all methods": {"on_each_member's_sign": {"agree": 4, "disagree": 0}, "on_each_pair's_order": {"agree": 5, "disagree": 0, "too_close_to_tell": 1}}, "PBEsol against r²SCAN+rVV10": {"on_each_member's_sign": {"agree": 4, "disagree": 0}, "on_each_pair's_order": {"agree": 5, "disagree": 0, "too_close_to_tell": 1}, "mean_difference": -0.035, "mean_absolute_difference_as_percent_of_the_mean_size": 7.7, "mean_absolute_difference_in_changes_between_members_as_percent_of_their_mean_size": 20.0}, "rev-vdW-DF2 against r²SCAN+rVV10": {"on_each_member's_sign": {"agree": 4, "disagree": 0}, "on_each_pair's_order": {"agree": 5, "disagree": 0, "too_close_to_tell": 1}, "mean_difference": -0.167, "mean_absolute_difference_as_percent_of_the_mean_size": 36.8, "mean_absolute_difference_in_changes_between_members_as_percent_of_their_mean_size": 21.1}, "HSE06+D3(BJ) against r²SCAN+rVV10": {"on_each_member's_sign": {"agree": 2, "disagree": 0}, "on_each_pair's_order": {"agree": 1, "disagree": 0}, "mean_difference": -0.11, "mean_absolute_difference_as_percent_of_the_mean_size": 28.2, "mean_absolute_difference_in_changes_between_members_as_percent_of_their_mean_size": 11.1}}}]}